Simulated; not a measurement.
{"property": "local vibrational modes of a defect", "host": "wurtzite GaN", "formula": "GaN", "defect": "B on a site of Ga paired with a vacancy of N", "symbol": "B_Ga–v_N", "charge": "+3", "space_group_of_the_host": "P6_3mc", "series": ["Local modes of B on a site of Ga paired with another defect, in wurtzite GaN", "Local modes of B_Ga–v_N in wurtzite GaN, by charge", "Local modes of B_Ga–v_N(+3) across hosts"], "method": "Every value is calculated by DFT, and not measured, in the plane-wave PAW program VASP 6.6.1, and is in the meta-GGA r²SCAN unless it's under another method's name. The cell has 72 sites, on the lattice of r²SCAN in our DFT code, with one mean-value k-point, a cutoff of 500 eV and the PAW files B_GW, Ga_d_GW and N_GW_new. Its charge has a uniform background, and its forces no correction for that. Each run began with a rough one in PBEsol, from neutral atoms, whose mismatch in charge can set off a BRMIX warning there. The form and spin that it starts from were the lowest at this charge in HSE06, in a search of many sites, shapes and spins in our DFT code, on an earlier build, in which this charge is stable for some Fermi levels. That leaves out states whose carrier spreads into the host's bands. Such a search misses a lower form in about 4% of cases. r²SCAN relaxed that start, and moved the light atom (B#1) by ±0.02 Å along three axes. The other force constants began as the perfect supercell's in r²SCAN, with guessed springs for new bonds. Those that a local mode needs were then calculated, by further moves along it, until at least 95% of it lay along calculated moves. That analysis is by our own code. To compare methods, the screened hybrid HSE06 and the GGAs PBEsol and RPBE were each set to relax the defect in that cell, and to move it there along the highest of those modes, up to three (only the highest of a degenerate set), allowing for a small change in their shape. All keep that one lattice. Each method's own would change its values. There is no dispersion term, spin–orbit coupling, temperature or zero-point expansion of the lattice.", "lab_check": "For modes of heavier atoms, r²SCAN passed a check against 45 measured lines in semiconductors, with none in an oxide. It found no mode for one. Its harmonic values of the rest were 2.0% off on average and 9% at worst, and its changes between defects in one host were 8% off, with the right sign in 269 of the 270 that were over 3%. HSE06 was about 2% off, and PBEsol and RPBE 3 to 4% too low. Over both H and heavier atoms, 45 isotope shifts were 4.6% off. Most of the measured lines were read in abstracts, reviews and tables, and no mode in a gap of the host's bands was among them.", "known_error": "In 95 defects in oxides, nitrides and other crystals with wide gaps, a cell of about twice this size changed local modes by 0.5% on average and 2.6% at most, but for one that relaxed otherwise. A 2×2×2 k-mesh changed those of about 120 defects by 0.2% on average and 3% at most. Harder PAW files at 950 eV changed 115 defects' modes by 0.5% on average and 7% at most. Moving every atom changed three defects' by at most 0.2%. A mode near a band's edge can count as local in one cell and not in another, and one can be missed if it's weakly localised, above all in a gap, or if it lies mostly on a displaced neighbour. Under 1,000 cm⁻¹ HSE06's values, which come from its forces, are now and then rough. ", "definitions": "A local mode here lies outside the perfect crystal's phonon bands (over 1% above their top, or in a gap and 2.5% clear of them), and has at least 30% of its kinetic energy on the light atoms and their neighbours. The defect's other atoms may have modes of their own, which are given apart, and only where they were calculated and lie over 2% above the bands. The point group is that of the atoms within about 3 Å of the defect, to 0.05 Å. Modes that it makes degenerate are given as one, at their mean, since the cell's shape and its k-points can split them, and can lower the point group too. Wavenumbers are harmonic unless they're called anharmonic, and are for each element's commonest isotope. Whether a mode shows in infrared absorption or Raman scattering isn't calculated. A light atom's force constants and own wavenumbers are with every other atom held, along its three principal axes, and aren't lines of a spectrum. Its quartiles are those of the wavenumbers among which its kinetic energy along that axis is shared once all atoms move. Inside the host's bands these are rough, since they rest mostly on the perfect crystal's force constants, and are no sharp lines. A small v is a vacancy.", "structure_in_r²SCAN": {"shape": "One B lies 0.52 Å from a 4-fold site of Ga, with 3 N at 1.52 to 1.53 Å. A 4-fold site of N is empty, 2.47 Å from the B.", "point_group": "Cs", "atoms_Å": {"B#1": "0.000 0.000 0.000", "N#2": "0.940 -0.976 -0.688", "N#3": "-0.372 1.305 -0.687", "N#4": "-0.351 -0.202 1.477", "N#5": "-0.402 -3.934 -0.825"}, "largest_force_left_eV/Å": 0.008}, "electrons_in_r²SCAN": {"net_spin_μB": 0, "least_gap_within_one_spin_at_the_k_point_eV": 2.17, "energies_of_other_net_spins_above_it_unrelaxed_eV": {"2 μB": 2.13}}, "top_of_the_host's_phonon_bands_in_r²SCAN": "742 cm⁻¹, from the force constants of a perfect cell of 156 sites. Those lack the long-range field of the longest longitudinal optical waves, which may lie higher, or in a gap. Without that field a gap among the optical bands can also close, and a mode in it then isn't listed.", "local_modes": [{"r²SCAN_wavenumber_cm⁻¹": 948, "degeneracy": 1, "lies": "28% above the host's phonon bands", "shares_of_its_kinetic_energy": {"B#1": 0.67, "N#2": 0.14, "N#3": 0.12}, "moves_for_a_longest_of_1": {"B#1": "-0.51 0.86 0.04", "N#2": "0.21 -0.32 -0.15", "N#3": "0.16 -0.32 0.12", "N#4": "0.07 -0.12 -0.01", "N#5": "0.03 0.04 0.00"}, "changes_of_bonds_with_those_moves": {"B#1–N#2": 1.29, "B#1–N#3": -1.21}, "direction_of_B#1's_move": "88° from the c axis", "isotopes_in_r²SCAN": [{"change": "¹⁰B in place of ¹¹B at B#1", "wavenumber_cm⁻¹": 980, "shift_cm⁻¹": 31.5}], "by_method_cm⁻¹": {"r²SCAN": 948, "HSE06": 972, "PBEsol": 956, "RPBE": 975}, "methods'_range_as_%_of_their_mean": 2.7}, {"r²SCAN_wavenumber_cm⁻¹": 924, "degeneracy": 1, "lies": "25% above the host's phonon bands", "shares_of_its_kinetic_energy": {"B#1": 0.66, "N#4": 0.1, "N#3": 0.1, "N#2": 0.08}, "moves_for_a_longest_of_1": {"B#1": "0.26 0.20 -0.95", "N#2": "-0.14 0.10 0.26", "N#3": "0.03 -0.20 0.27", "N#4": "-0.09 -0.06 0.34"}, "changes_of_bonds_with_those_moves": {"B#1–N#2": -0.73, "B#1–N#3": -0.84, "B#1–N#4": 1.35}, "direction_of_B#1's_move": "19° from the c axis", "isotopes_in_r²SCAN": [{"change": "¹⁰B in place of ¹¹B at B#1", "wavenumber_cm⁻¹": 955, "shift_cm⁻¹": 30.4}], "by_method_cm⁻¹": {"r²SCAN": 924, "HSE06": 944, "PBEsol": 931, "RPBE": 949}, "methods'_range_as_%_of_their_mean": 2.7}, {"r²SCAN_wavenumber_cm⁻¹": 815, "degeneracy": 1, "lies": "10% above the host's phonon bands", "motion": "It's mostly a motion of other atoms, with under a tenth of its kinetic energy on B#1.", "shares_of_its_kinetic_energy": {"N#4": 0.35, "N#2": 0.29, "N#3": 0.29}, "moves_for_a_longest_of_1": {"B#1": "-0.01 -0.02 -0.20", "N#2": "0.51 -0.64 -0.41", "N#3": "-0.30 0.77 -0.40", "N#4": "-0.27 -0.15 0.95"}, "changes_of_bonds_with_those_moves": {"B#1–N#2": 0.82, "B#1–N#3": 0.84, "B#1–N#4": 1.19}, "by_method_cm⁻¹": {"r²SCAN": 815, "HSE06": 823, "PBEsol": 801, "RPBE": 821}, "methods'_range_as_%_of_their_mean": 2.7}, {"r²SCAN_wavenumber_cm⁻¹": 758, "degeneracy": 1, "lies": "2% above the host's phonon bands, but so near them that the longest longitudinal optical waves, which the cell lacks, may reach it", "shares_of_its_kinetic_energy": {"B#1": 0.61, "N#4": 0.12, "N#3": 0.09, "N#2": 0.09}, "moves_for_a_longest_of_1": {"B#1": "-0.83 -0.47 -0.31", "N#2": "0.28 0.16 0.11", "N#3": "0.28 0.17 0.12", "N#4": "0.33 0.19 0.13"}, "direction_of_B#1's_move": "72° from the c axis", "isotopes_in_r²SCAN": [{"change": "¹⁰B in place of ¹¹B at B#1", "wavenumber_cm⁻¹": 782, "shift_cm⁻¹": 23.8}]}, {"r²SCAN_wavenumber_cm⁻¹": 480, "degeneracy": 1, "lies": "in the gap between the host's phonon bands, from 342 to 538 cm⁻¹", "motion": "It's mostly a motion of other atoms, with under a tenth of its kinetic energy on B#1.", "shares_of_its_kinetic_energy": {"N#4": 0.56, "N#3": 0.18, "N#2": 0.05}, "moves_for_a_longest_of_1": {"B#1": "-0.10 -0.10 0.01", "N#2": "0.24 0.08 0.14", "N#3": "0.47 0.25 0.22", "N#4": "-0.83 -0.50 -0.26", "N#5": "0.01 0.09 -0.01"}, "isotopes_in_r²SCAN": [{"change": "¹⁵N in place of ¹⁴N at N#4", "wavenumber_cm⁻¹": 472, "shift_cm⁻¹": -8.6}]}, {"r²SCAN_wavenumber_cm⁻¹": 465, "degeneracy": 1, "lies": "in the gap between the host's phonon bands, from 342 to 538 cm⁻¹", "motion": "It's mostly a motion of other atoms, with under a tenth of its kinetic energy on B#1.", "shares_of_its_kinetic_energy": {"N#2": 0.4, "N#3": 0.31, "N#5": 0.06, "N#4": 0.03, "B#1": 0.03}, "moves_for_a_longest_of_1": {"B#1": "-0.20 0.24 -0.01", "N#2": "0.68 0.70 0.23", "N#3": "-0.84 -0.17 -0.18", "N#4": "-0.27 0.05 -0.06", "N#5": "-0.03 0.37 -0.11"}, "changes_of_bonds_with_those_moves": {"B#1–N#2": 0.14, "B#1–N#3": -0.11}, "isotopes_in_r²SCAN": [{"change": "¹⁰B in place of ¹¹B at B#1", "wavenumber_cm⁻¹": 465, "shift_cm⁻¹": 0.7}]}, {"r²SCAN_wavenumber_cm⁻¹": 425, "degeneracy": 1, "lies": "in the gap between the host's phonon bands, from 342 to 538 cm⁻¹", "shares_of_its_kinetic_energy": {"N#3": 0.28, "N#2": 0.24, "B#1": 0.17, "N#4": 0.12}, "moves_for_a_longest_of_1": {"B#1": "0.29 -0.80 -0.20", "N#2": "0.69 -0.59 -0.09", "N#3": "-0.02 -0.98 -0.21", "N#4": "0.21 -0.59 -0.18"}, "isotopes_in_r²SCAN": [{"change": "¹⁰B in place of ¹¹B at B#1", "wavenumber_cm⁻¹": 428, "shift_cm⁻¹": 3.3}]}, {"r²SCAN_wavenumber_cm⁻¹": 422, "degeneracy": 1, "lies": "in the gap between the host's phonon bands, from 342 to 538 cm⁻¹", "shares_of_its_kinetic_energy": {"B#1": 0.22, "N#2": 0.21, "N#4": 0.2, "N#3": 0.16}, "moves_for_a_longest_of_1": {"B#1": "0.52 0.07 0.85", "N#2": "0.51 0.11 0.70", "N#3": "0.34 -0.09 0.67", "N#4": "0.34 0.02 0.78", "N#5": "-0.01 0.10 -0.04"}, "direction_of_B#1's_move": "32° from the c axis", "isotopes_in_r²SCAN": [{"change": "¹⁰B in place of ¹¹B at B#1", "wavenumber_cm⁻¹": 426, "shift_cm⁻¹": 4.1}]}, {"r²SCAN_wavenumber_cm⁻¹": 409, "degeneracy": 1, "lies": "in the gap between the host's phonon bands, from 342 to 538 cm⁻¹", "shares_of_its_kinetic_energy": {"N#2": 0.21, "B#1": 0.2, "N#3": 0.19, "N#4": 0.19}, "moves_for_a_longest_of_1": {"B#1": "-0.80 -0.43 0.42", "N#2": "-0.78 -0.32 0.33", "N#3": "-0.65 -0.44 0.36", "N#4": "-0.57 -0.31 0.57", "N#5": "-0.01 -0.15 0.02"}, "isotopes_in_r²SCAN": [{"change": "¹⁰B in place of ¹¹B at B#1", "wavenumber_cm⁻¹": 413, "shift_cm⁻¹": 3.7}]}], "light_atoms_in_r²SCAN": [{"atom": "B#1", "neighbours_Å": {"N#2": 1.52, "N#3": 1.521, "N#4": 1.532}, "principal_axes": [{"axis": "-0.51 0.86 0.05", "force_constant_eV/Å²": 27.4, "own_wavenumber_cm⁻¹": 822, "quartiles_cm⁻¹": [500, 950, 950]}, {"axis": "0.26 0.21 -0.94", "force_constant_eV/Å²": 26.0, "own_wavenumber_cm⁻¹": 801, "quartiles_cm⁻¹": [420, 920, 920]}, {"axis": "0.82 0.47 0.33", "force_constant_eV/Å²": 18.0, "own_wavenumber_cm⁻¹": 667, "quartiles_cm⁻¹": [420, 760, 760]}]}], "bonds_by_method_Å": {"mean from B#1 to N#2, N#3 and N#4": {"r²SCAN": 1.524, "HSE06": 1.524, "PBEsol": 1.526, "RPBE": 1.52}}, "host_crystal": {"primitive_cell_Å": ["3.1839 0.0000 0.0000", "-1.5920 2.7574 0.0000", "0.0000 0.0000 5.1846"], "supercell_matrices": {"72 sites": [[-2, 1, 1], [2, -1, 1], [3, 3, 1]]}}, "run_times": ["r²SCAN relaxation, force constants and local modes, in VASP, in the small cell (71 atoms): 8,593 s on 16 vCPUs (AMD EPYC).", "HSE06 relaxation and displacements, in VASP, in the small cell (71 atoms): 3,693 s on 32 vCPUs (AMD EPYC).", "PBEsol relaxation and displacements, in VASP, in the small cell (71 atoms): 681 s on 16 vCPUs (AMD EPYC).", "RPBE relaxation and displacements, in VASP, in the small cell (71 atoms): 652 s on 16 vCPUs (AMD EPYC).", "r²SCAN single point at another spin, in VASP, in the small cell (71 atoms): 175 s on 16 vCPUs (AMD EPYC)."]}